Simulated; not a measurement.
{"formula": "La5Sn3Se", "space_group": "P6_3/mcm", "property": "a calculation that gave no result", "of": {"calculation": "magnetocrystalline anisotropy", "settings": {"functional": "r2SCAN", "self-consistent": false}}, "method": {"name": "magnetocrystalline anisotropy, for the crystal as relaxed in r²SCAN", "program": "dft"}, "caution": "The crystal's structure or ground state is in some doubt; see the notes after the results.", "structure": {"cell": {"a": 9.644, "c": 7.205}, "sites": [["La", "4d", "1/3", "2/3", 0], ["La", "6g", 0.252, 0, 0.25], ["Sn", "6g", 0.6055, 0, 0.25], ["Se", "2b", 0, 0, 0]], "relaxed_in": "r²SCAN", "starting_structure": "a guess, made by putting other elements into another crystal's structure, and relaxing or resizing it with learned potentials"}, "ground_state": {"method": "r²SCAN", "program": "dft", "energy_above_hull_meV_per_atom": 0, "magnetic_order": "ferromagnetic"}, "notes_on_the_results": {"notes": ["The anisotropy is not settled, since the spins' response to spin–orbit coupling could not be solved.", "The remaining notes are on the crystal's structure and ground state.", "DFT often gives a metal weak moments that the real one lacks, so this one's may not be real."]}, "run_times": {"this_calculation": ["r²SCAN single point with force-theorem magnetic anisotropy, stopped by an error (18 atoms, 80 k-points, spin-polarised): 79 s on 16 vCPUs (AMD EPYC)."]}}